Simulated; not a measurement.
{"formula": "In2SnO5", "space_group": "Cmcm", "property": "effective masses", "method": {"name": "r²SCAN without spin–orbit coupling or phonons, as the bare bands' conductivity masses, averaged over each edge's carriers at 300 K", "program": "The DFT code and BoltzTraP2 26.3.1", "known_error": "In our tests against HSE06 with spin–orbit coupling, r²SCAN's mean masses were 8% off for the electrons of 12 semiconductors and 13% off for the holes of nine, which were mostly too light."}, "notes": ["A carrier's mass is the harmonic mean over directions.", "The distance to the next band is the least at one k-point, among the states within 0.1 eV of the edge.", "Coordinates of k are in the reciprocal axes of the conventional cell.", "The remaining notes are on the crystal's structure and ground state.", "The gap of an oxide of Zn, Cd, In or tetravalent Sn in r²SCAN is often half the real one."], "structure": {"cell": {"a": 4.019, "b": 10.726, "c": 10.5}, "sites": [["Sn", "4c", 0, 0.182, 0.25], ["In", "8f", 0, 0.1379, 0.5668], ["O", "4c", 0, 0.7451, 0.25], ["O", "8f", 0, 0.0503, 0.1158], ["O", "8f", 0, 0.2995, 0.0866]], "relaxed_in": "r²SCAN", "starting_structure": "a guess, made by putting other elements into a known structure and scaling its cell"}, "values": {"electron_mass_mₑ": 0.24, "electron_masses_by_direction_mₑ": {"along c": 0.22, "along b": 0.24, "along a": 0.25}, "electron_density_of_states_mass_mₑ": 0.23, "effective_density_of_conduction_states_at_300_K_per_cm3": 2.8e+18, "conduction_bottom_at": "Γ", "distance_to_the_next_conduction_band_eV": 2.35, "hole_mass_mₑ": 1.8, "hole_masses_by_direction_mₑ": {"along c": 0.79, "along a": 4.9, "along b": 6.4}, "hole_density_of_states_mass_mₑ": 4.8, "effective_density_of_valence_states_at_300_K_per_cm3": 2.6e+20, "valence_top_at": "near k = (0.42, 1, 0)", "distance_to_the_next_valence_band_eV": 0.05}, "ground_state": {"method": "r²SCAN", "program": "dft", "energy_above_hull_meV_per_atom": 58, "magnetic_order": "none"}, "run_times": {"this_property": ["r²SCAN single point with band energies, 6 runs (16 atoms, 48 k-points): from 6 s (bands at 56 k-points) to 24 s (bands at 320 k-points) on 16 vCPUs (AMD EPYC), summing to 77 s.", "r²SCAN single point with band energies (16 atoms, 48 k-points, bands at 1 k-point): 9 s on 4 vCPUs (AMD EPYC).", "BoltzTraP2, band interpolation and Boltzmann transport (16 atoms, 7 bands, 641 irreducible k-points): 25 s on 4 vCPUs (AMD EPYC).", "Together these used 23 vCPU-minutes."]}}